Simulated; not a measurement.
{"formula": "Hf3Mn2Al6", "space_group": "Pmmn", "property": "magnetic ground state among collinear orders", "method": {"name": "r²SCAN", "program": "dft", "known_error": "On metals of V to Ni other than oxides and halides in our tests, it told rightly whether a magnet has a net moment or is an antiferromagnet in 82 of 96, made strong magnets' net moments 14% too large on average, and gave moments to 13 of 22 that have no magnetic order. Its competing phases and elements may have used any of our builds. Put on one zero, their energies agreed within 0.13 meV per atom in nine of ten, but about one magnetic run in fifty ended in another state."}, "notes": ["The moments are spins alone, and a site's is that within a sphere whose radius is about 0.4 of its atom's shortest bond.", "A label such as Hf1 counts that element's sites, in the structure's order.", "The values with spin–orbit coupling rest on a further run, with no atom moved and the spins started along c. All the others leave it out.", "Plain r²SCAN's moments in the antiferromagnetic metals that we tested were about right where the measured ones are large, but 1 to 2 μB too high where those are about 2 μB or less. Plain r²SCAN also gives moments, small or large, to many metals that have no magnetic order."], "caution": "Some of these results are doubtful; see the notes after them.", "values": {"magnetic_order": "antiferromagnetic", "kind_of_order_is_decided_in_this_method": true, "net_moment_μB_per_formula_unit": 0.0, "site_moments_μB": {"Hf1": [0.19, -0.19], "Hf2": [0.13, -0.13], "Mn": [2.98, -2.98], "Al1": [0.08, -0.08], "Al2": [0.08, -0.08], "Al3": [0.03, -0.03]}, "with_spin_orbit": {"sizes_of_spin_moments_μB": {"Hf": 0.15, "Mn": 2.97}}, "without_it_on_the_same_k_points": {"sizes_of_spin_moments_μB": {"Hf": 0.16, "Mn": 2.97}}, "list_of_orders": [{"order": "the ground state's order (spins opposed in none of the Mn–Mn pairs at 2.69 Å, none at 4.39 Å and all at 7.77 Å)", "energy_meV_per_magnetic_atom": -25}, {"order": "spins opposed in none of the Mn–Mn pairs at 2.69 Å, half at 4.39 Å and all at 7.77 Å", "energy_meV_per_magnetic_atom": -12.9}, {"order": "spins opposed in half of the Mn–Mn pairs at 2.69 Å, none at 4.39 Å and none at 7.77 Å", "energy_meV_per_magnetic_atom": -11.3}, {"order": "spins opposed in half of the Mn–Mn pairs at 2.69 Å, none at 4.39 Å and all at 7.77 Å", "energy_meV_per_magnetic_atom": -3.1}, {"order": "parallel spins", "energy_meV_per_magnetic_atom": 0}, {"order": "spins opposed in all of the Mn–Mn pairs at 2.69 Å, none at 4.39 Å and all at 7.77 Å", "energy_meV_per_magnetic_atom": 58}]}, "structure": {"origin_choice": 2, "cell": {"a": 5.387, "b": 8.787, "c": 7.77}, "sites": [["Hf", "2a", 0.25, 0.25, 0.2198], ["Hf", "4e", 0.25, 0.5338, 0.6507], ["Mn", "4c", 0, 0, 0], ["Al", "2a", 0.25, 0.25, 0.8614], ["Al", "2b", 0.25, 0.75, 0.9441], ["Al", "4e", 0.25, 0.5668, 0.2635], ["Al", "4f", 0.0105, 0.25, 0.5436]], "relaxed_in": "r²SCAN", "starting_structure": "a guess, made by putting other elements into another crystal's structure, and relaxing or resizing it with learned potentials"}, "ground_state": {"method": "r²SCAN", "program": "dft", "energy_above_hull_meV_per_atom": 60}, "notes_on_the_results": {"notes": ["By their coarse meshes of k-points, the list's energies can be several meV off.", "Spins are parallel out to 6.95 Å, and opposed in all of the Mn–Mn pairs at 7.77 Å and in none at 8.08 Å. The spins form alternating (001) layers, 7.8 Å apart.", "This is the lowest state found from 22 collinear starts. The list's distances and energies, per Mn, are from rougher runs with fewer k-points, on the structure relaxed from parallel spins. With the two compared states relaxed and with the full k-points, this state lies 26 meV per Mn below parallel spins. The list leaves out further states, from +3.3 up."]}}